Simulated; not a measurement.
{"formula": "PtIn4Ga", "space_group": "I4_1/amd", "property": "electric field gradients and quadrupole couplings", "method": {"name": "r²SCAN", "program": "dft", "known_error": "In our tests on 74 crystals, 83 quadrupole couplings of various elements lay typically 10% from the measured ones, and within 25% four times in five, though small ones can be far off."}, "notes": ["Spin–orbit coupling is left out, which can move the gradients at and beside Pt and In. In our tests it moved some heavy elements' by next to nothing, and Bi's in Bi₂Se₃ by over half."], "caution": "Some of these results are doubtful; see the notes after them.", "structure": {"origin_choice": 2, "cell": {"a": 6.511, "c": 13.039}, "sites": [["Pt", "4a", 0, 0.75, 0.125], ["In", "16f", 0.2407, 0, 0], ["Ga", "4b", 0, 0.25, 0.375]], "relaxed_in": "r²SCAN", "starting_structure": "a guess, made by putting other elements into another crystal's structure, and relaxing or resizing it with learned potentials"}, "values": {"sites": null}, "ground_state": {"method": "r²SCAN", "program": "dft", "energy_above_hull_meV_per_atom": 0, "magnetic_order": "none"}, "notes_on_the_results": {"notes": ["The gradients are for atoms at rest. Vzz is the tensor's principal value of largest size, in 10²¹ V/m², and η its asymmetry. None is given as a value, since a gradient at Pt didn't settle.", "The gradient at Pt didn't settle, since its Vzz of about −0.01 changes by 0.06 on a coarser mesh of k-points.", "Vzz at other sites: In −7.76 (with η = 0.85, so of unsure sign), Ga +0.65.", "At another element's site that isn't called unsure, a coarser mesh of k-points may change the gradient by up to a quarter, or by 0.04 × 10²¹ V/m² where it is small."]}, "run_times": {"this_property": ["r²SCAN single point with electric field gradients (12 atoms, 800 k-points, 800 eV cutoff): 30 s on 16 vCPUs (AMD EPYC).", "r²SCAN single point with electric field gradients (12 atoms, 392 k-points, 800 eV cutoff): 75 s on 4 vCPUs (AMD EPYC).", "Together these used 13 vCPU-minutes."]}}